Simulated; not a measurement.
{"property": "migration barrier, by several methods", "host": "C", "host_structure": "diamond-cubic", "defect": "interstitial V", "charge": 0, "unpaired_electrons": 1, "definition": "The highest point of the lowest path that was found on which the guest can travel without end in at least one direction, counted from the defect's lowest form (a form is a relaxed local minimum), at a fixed charge and spin. As for diffusion in equilibrium, the path needn't pass through that form, though a guest that starts there has to get out of it first. The guest may take a host atom's site while that atom stays beside it (within 3.3 Å for the lowest form, unless the path has a lower one, and about 4.7 Å on the way, or 0.3 Å more in the larger cell). It leaves out the energy to form the defect, and any trapping at others. That path is r²SCAN's, for travel in all three dimensions. A rough first look in r²SCAN tried the charges +4, +3, +2, +1 and 0, and set aside +4, for which it had no lowest form that held its carriers. This one was taken as the lowest of the rest over part of the gap. It needn't be the stable one at a given Fermi level.", "in_every_method": "The structures are r²SCAN's, in fixed supercells on the host's r²SCAN lattice, and the other methods' values are at those. A method shares the doubts of those that it builds on. There is no zero-point, thermal or spin–orbit term, and the two functionals have no added dispersion term. The number of unpaired electrons is held.", "check_against_measurements": "The measured barriers were of guests and vacancies, mostly in silicon, all under 2.1 eV, and none of a halogen. RPA+ and CCSD(T) came no nearer than r²SCAN. The search can miss a lower form or path, which no later method would mend, and a measured barrier can include trapping or be along a harder direction.", "methods": [{"method": "r²SCAN", "program": "dft", "how": "Plane-wave PAW DFT, on the host's r²SCAN lattice, with the supercell fixed and all atoms free. Forms were relaxed from many starts and joined by climbing-image elastic bands, in r²SCAN at 420 eV, in 128 sites with one mean-value k-point. The search then went on from its low forms and hops in 432 sites with the Γ point. In all it took 100 relaxations and 87 bands in r²SCAN. r²SCAN's barrier is from single points on the deciding structures, at 520 eV with one mean-value k-point. Those runs were made earlier, and aren't among the times below.", "known_error": "It missed 20 measured barriers in covalent semiconductors by 0.11 eV on average (at worst 0.75 too low).", "barrier_eV": 2.11}, {"method": "HSE06", "program": "dft", "how": "r²SCAN's value, plus the change from r²SCAN to HSE06 in self-consistent single points, in 128 sites at 520 eV with one mean-value k-point.", "known_error": "It missed 20 measured barriers in covalent semiconductors by 0.14 eV on average (at worst 0.76 too low).", "barrier_eV": 1.85}, {"method": "RPA+ on r²SCAN's orbitals", "program": "dft", "how": "r²SCAN's value, plus the change from r²SCAN to exact exchange with random-phase correlation and a local short-range correction, evaluated once on r²SCAN's orbitals. That is for the whole cell of 128 sites at 500 eV, without the cores' correlation, at the one k-point (½, ½, 0).", "known_error": "It missed 19 measured barriers in covalent semiconductors by 0.11 eV on average (at worst 0.78 too low). Another k-point moved its change by up to 0.24 eV in a test with a small gap, and by 0.03 or less in four others.", "barrier_eV": 2.05, "each_run_with_its_scf": ["26.4 minutes on 32 vCPUs, with 30 GiB", "25.7 minutes on 32 vCPUs, with 29 GiB"]}, {"method": "RPA+ on HSE06's orbitals", "program": "dft", "how": "HSE06's value, plus the change from HSE06 to exact exchange with random-phase correlation and a local short-range correction, evaluated once on HSE06's orbitals. That is for the whole cell of 128 sites at 500 eV, without the cores' correlation, at the one k-point (½, ½, 0).", "known_error": "It missed 20 measured barriers in covalent semiconductors by 0.11 eV on average (at worst 0.77 too low). Other k-points moved its change by up to 0.05 eV in five hops in Si and Ge.", "barrier_eV": 2.02, "each_run_with_its_scf": ["28.1 minutes on 32 vCPUs, with 37 GiB", "30.6 minutes on 32 vCPUs, with 37 GiB"]}, {"method": "CCSD(T) embedded in RPA+", "program": "dft", "how": "The value in RPA+ on HSE06's orbitals, plus the change when coupled cluster with singles, doubles and perturbative triples replaces it for a region around the defect, in the same cell and at the same k-point. It keeps about 8 to 11 virtual natural orbitals for each occupied one, with an MP2 correction for more. The rest of the crystal stays in RPA+.", "known_error": "It missed 20 measured barriers in covalent semiconductors by 0.11 eV on average (at worst 0.73 too low). A larger region or more virtual orbitals moved it by up to 0.03 eV in five simple closed-shell hops.", "why_null": "It wasn't run, since a region of whole shells, with all the nearest neighbours of the atoms that change, would have over about 33 occupied orbitals, the limit that was set for these machines' memory.", "barrier_eV": null}], "structures": {"about": "r²SCAN's places in the smaller cell, in Å, of the atoms near the change, at the minimum and then at the saddle, where like atoms are paired by nearness. The saddle needn't lie beside the minimum, so the arrows needn't show a single hop, and an atom's periodic image may be nearer to the guest than the place that is shown.", "unit_cell_ang": [[3.56, 0.0, 0.0], [0.0, 3.56, 0.0], [0.0, 0.0, 3.56]], "supercell_ang": [[0.0, 7.12, 7.12], [7.12, 0.0, 7.12], [7.12, 7.12, 0.0]], "atoms": ["V 0.00 0.00 0.00 → 0.33 0.56 -0.38", "C -1.20 -0.65 1.12 → -0.97 -0.73 0.92", "C 0.65 1.21 1.12 → 0.69 1.29 1.24", "C 1.14 -1.14 -0.80 → 1.07 -1.05 -0.76", "C 1.89 -0.16 -0.08 → 1.94 -0.19 0.00", "C -1.12 1.11 -0.95 → -1.28 0.93 -1.14", "C -0.14 2.04 0.11 → -0.05 2.17 0.37", "C -0.26 0.25 -1.86 → -0.40 0.19 -2.01", "C 0.15 -1.90 -0.08 → -0.04 -1.71 0.06", "C -0.20 0.19 1.98 → -0.12 0.19 1.91", "C -2.04 0.14 0.11 → -1.94 0.12 -0.01", "C 1.65 1.87 -1.70 → 1.62 1.85 -1.69", "C 2.58 0.94 -0.86 → 2.59 0.93 -0.83", "C 0.77 2.81 -0.82 → 0.77 2.83 -0.75", "C 0.75 1.02 -2.63 → 0.69 1.01 -2.68", "C -0.94 -2.58 -0.86 → -0.99 -2.55 -0.84", "C 2.62 -0.83 0.98 → 2.64 -0.84 1.01", "C 0.82 -2.63 0.98 → 0.79 -2.58 0.97", "C -1.03 -0.75 -2.63 → -1.07 -0.83 -2.70", "C 0.76 -0.76 2.74 → 0.78 -0.76 2.74", "C 1.67 -1.68 1.85 → 1.68 -1.68 1.87", "C -1.88 -1.65 -1.70 → -1.91 -1.68 -1.73", "C -2.81 -0.78 -0.82 → -2.81 -0.80 -0.85", "C 1.67 1.92 1.86 → 1.72 1.96 1.93", "C -1.05 2.84 0.97 → -1.07 2.87 1.02", "C 1.77 -1.77 -1.85 → 1.73 -1.76 -1.78", "C -1.96 1.95 -1.75 → -1.99 1.95 -1.79", "C -1.92 -1.67 1.86 → -1.87 -1.64 1.82", "C -1.06 1.05 2.80 → -1.04 1.02 2.77", "C -2.84 1.05 0.96 → -2.79 1.02 0.93"]}, "run_times": ["r²SCAN single point, in the DFT code, 2 runs (129 atoms): 13 to 16 s each on 16 vCPUs (AMD EPYC).", "HSE06 single point, in the DFT code, 2 runs (129 atoms): 68 to 115 s each on 16 vCPUs (AMD EPYC).", "RPA+ single point on r²SCAN's orbitals, in the DFT code, 2 runs (129 atoms): 1,543 to 1,589 s each on 32 vCPUs (AMD EPYC).", "RPA+ single point on HSE06's orbitals, in the DFT code, 2 runs (129 atoms): 1,690 to 1,837 s each on 32 vCPUs (AMD EPYC)."]}